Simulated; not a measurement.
{"material": "Pm-3m ZrIr₃(110) on Pnma LaCrO₃(100)", "family": "metals on semiconductors and insulators", "design": {"substrate": "LaCrO3", "film": "ZrIr3", "fit": 1}, "method": "One abrupt interface between two stoichiometric slabs in vacuum, at 0 K, with the film strained to the substrate. Indices are on the axes of each space group's standard setting. Each crystal was relaxed beforehand in r²SCAN+rVV10 in VASP. The learned potential PET-MAD ranked its faces and endings, and with D3 chose the arrangement, and but for magnetic metals and some other magnets set the film's thinning and inner displacements and each slab's far face, which DFT holds as they are. r²SCAN+rVV10 in our DFT code (PAW, 480 eV, dipole correction) relaxed up to 6 Å on each side of the interface, and the same atoms of each slab alone, for up to three pairs of endings. The values are those of the pair with the highest work of separation less the cost of its two cuts, which is the potential's less what the bare slabs gain in DFT. Band edges are those of the unstrained bulk crystals in HSE06, plus any spin–orbit shift from r²SCAN in VASP, lined up by the atoms' potentials in each slab's middle, and followed to the interface along any field there.", "check_against_measurements": {"summary": "The barriers were compared with published measurements on 249 pairs, whatever face was measured and with a pair's two barriers related by its measured gap, and were 0.45 eV off for electrons and 0.53 for holes (root mean square), with the largest misses on wide gaps. Their differences between two substrates under one metal beat predicting none, though for electrons only narrowly without the gaps of over 5 eV, but those between two metals on one substrate didn't: they were 0.44 eV off against 0.38, though 70% of those measured at 0.2 eV or more had the right sign. The works were compared with those of 62 pairs, mostly from liquid drops on ceramics or glass and then raised by 28% (the median by which the solid metals' calculated surface energies exceed their liquids' measured surface tensions), and were 0.76 J/m² too high on average, most of all on nitrides, SiC and diamond, and their differences were worse than predicting none (1.04 against 0.54 J/m²). The dipole is unchecked. Where two metals' barriers were calculated to differ by 0.65 eV or more, the measured difference was typically a third of that, so a ranking of metals is the calculation's, and may not hold in real contacts. The 25 electron barriers that were calculated at 0.6 eV or less, with 1.5 eV or more for holes, were 0.5 eV too low on average. About a fifth of the library was added after this comparison: most of its magnets, ordered alloys and semimetals, every crystal of over 24 atoms, and those with Pr, Nd or a noble gas. Eleven electron barriers with those metals, seven of them Cr's, were then 0.77 eV off, or 0.43 without Cr on BN, which was 2.2 eV too low. Three more were stopped unfinished.", "properties": {"electron barrier": {"bar": "missed, with an error in a change of substrate of 0.63 eV, against a bar of 0.40 and 1.31 for predicting no change", "least_change_taken_as_resolved": "0.65 eV"}, "hole barrier": {"bar": "missed, with an error in a change of substrate of 0.80 eV, against a bar of 0.40 and 1.71 for predicting no change", "least_change_taken_as_resolved": "0.8 eV"}}, "failed": {"a barrier's change between two metals on one substrate": "an error of 0.44 eV, against a bar of 0.40 and 0.38 for predicting no change", "work of separation": "an error in a change of 1.04 J/m², against a bar of 0.45 and 0.54 for predicting no change"}}, "known_limit": "Against measurements of liquid metals on crystals with a gap, this method's works of separation did worse than predicting no change. They are those of ideal, clean faces, and can be many times the measured ones, above all on diamond, SiC and nitrides.", "warnings": ["HSE06 can miss a magnet's gap by over 1 eV. It makes those of iron(III)'s and chromium(III)'s oxides too wide, and those of manganese(II)'s compounds too narrow.", "Nothing tests how far the two crystals would react in time, or whether this interface could be grown. Other faces, endings or oxygen contents can give very different values."], "caution": "Some of these results are doubtful; see the notes after them.", "substrate": {"formula": "LaCrO3", "space_group": "Pnma", "lattice_lengths_A": [5.47, 7.74, 5.513], "face": "(100)", "cells_in_the_ending": 1, "outer_planes_before_relaxing": "O₂, La₂Cr₂O₂ at 1.2 Å, O₄ at 2.6 Å (the cut goes through a plane of O₄, and leaves it partly filled, with O₂)", "on_the_relaxed_bare_face": "each element's outermost atom lies at a depth of 0.0 Å for O, 0.9 Å for La and 1.0 Å for Cr", "space_group_note": "The group is that without the spins. The cell was relaxed in a magnetic order of lower symmetry.", "hse06_gap_eV": 4.41, "r2scan_rvv10_gap_without_spin_orbit_coupling_eV": 2.45, "spin_orbit_coupling_included": false, "bare_ionisation_energy_eV": 6.35, "bare_electron_affinity_eV": 1.94}, "film": {"formula": "ZrIr3", "space_group": "Pm-3m", "lattice_lengths_A": [3.943, 3.943, 3.943], "face": "(110)", "cells_in_the_ending": 1, "outer_planes_before_relaxing": "ZrIr, Ir₂ at 1.4 Å, ZrIr at 2.8 Å", "on_the_relaxed_bare_face": "each element's outermost atom lies at a depth of 0.0 Å for Zr and 0.1 Å for Ir", "note": "The lattice lengths are the unstrained crystal's, and the bare levels the strained film's.", "bare_work_function_eV": 3.92}, "fit": "2 cells of ZrIr₃(110) on 1 of LaCrO₃(100), with [1-10] along [001], in 42.7 Å² and 110 atoms; the film is strained by −1.1% and −1.8% in the plane and +1.1% along its normal", "values": {"electron_barrier_eV": 2.1, "hole_barrier_eV": 2.31, "work_of_separation_J_per_m2": 2.34, "shortest_distance_across_A": 2.01, "interface_dipole_eV": -0.12}, "standard_errors": {}, "definitions": {"electron_barrier_eV": "The substrate's conduction edge less the Fermi level.", "hole_barrier_eV": "The Fermi level less the substrate's valence edge.", "work_of_separation_J_per_m2": "The energy to part the interface into two relaxed slabs, with the film still strained.", "shortest_distance_across_A": "The shortest distance between an atom of the substrate and one of the film.", "interface_dipole_eV": "How far joining raises the film's levels against the substrate's, from where a common vacuum level puts them."}, "search": ["the learned potential PET-MAD, with D3's dispersion, relaxed 32 placings of 4 pairs of endings, and has a work of separation of 2.46 J/m² for this one", "LaCrO₃ ends, before relaxing and in one cell of its face, in O₂, La₂Cr₂O₂ at 1.2 Å, O₄ at 2.6 Å (the cut goes through a plane of O₄, and leaves it partly filled, with O₂)", "ZrIr₃ ends, before relaxing and in one cell of its face, in ZrIr, Ir₂ at 1.4 Å, ZrIr at 2.8 Å", "the potential has no spin, and was given Ga in place of Cr"], "other_endings": ["in the same DFT with LaCrO₃ ending in O₂, La₂Cr₂O₂ at 1.5 Å, O₄ at 2.9 Å (the cut goes through a plane of O₄, and leaves it partly filled, with O₂) and ZrIr₃ ending in Ir₂, ZrIr at 1.4 Å, Ir₂ at 2.8 Å, which ranks 0.22 J/m² behind: electron barrier 2.38 eV, hole barrier 2.03 eV, dipole +0.33 eV and work of separation 2.11 J/m², with a bare ionisation energy of 6.46 eV for LaCrO₃, a bare work function of 4.76 eV for ZrIr₃ and Ir–O nearest across (its joined cell's furthest atom, of O, moved 1.21 Å; less sure, for a rearranged joined cell and the start of a reaction or of mixing)", "in the same DFT with ZrIr₃ ending in Ir₂, ZrIr at 1.4 Å, Ir₂ at 2.8 Å, which ranks 0.29 J/m² behind: electron barrier 2.15 eV, hole barrier 2.26 eV, dipole +0.67 eV and work of separation 2.02 J/m², with a bare work function of 4.76 eV for ZrIr₃ and Ir–O nearest across (its joined cell's furthest atom, of O, moved 1.19 Å; less sure, for the start of a reaction or of mixing)"], "bonding": "shortest distance across 2.01 Å (Zr–O, the film's atom first); contacts within 1.17 times their covalent radii and 0.7 Å of both atoms' shortest: Zr–O 4.7 per nm² at 2.01 Å, Ir–Cr 4.7 per nm² at 3.24–3.25 Å, Ir–La 4.7 per nm² at 3.78 Å", "magnetism": ["bulk LaCrO₃ is antiferromagnetic, with 2.7 µB on Cr, which came lowest from 4 collinear starts in VASP's r²SCAN before it was relaxed, by 28 meV for each magnetic atom; longer and non-collinear orders weren't tried, and the real crystal's may differ", "in our DFT code's spheres, which differ from VASP's, its magnetic atoms nearest the interface have 2.4 µB on Cr, against 2.2 µB on Cr at the bare face; inside the slab they have 2.3 µB on Cr", "LaCrO₃'s cells are counted as magnetic ones, and its slab's moments needn't cancel", "LaCrO₃'s edges leave out spin–orbit coupling", "with spins started as in the bulk, the joined cell has 0.0 µB, and its parts 0.0"], "moments_of_the_structures_atoms_bohr_magnetons": [-0.04, 0.04, -0.0, 0.0, 2.24, -2.24, 0.0, -0.0, -0.01, 0.0, -0.0, -0.0, 0.0, 0.0, -2.3, 2.3, -0.0, 0.0, 0.0, -0.0, -0.01, 0.01, -0.0, -0.0, 2.32, -2.32, 0.0, -0.0, -0.0, 0.0, 0.0, -0.0, -0.0, 0.0, -2.32, 2.32, -0.0, -0.0, 0.0, -0.0, -0.0, 0.0, 0.0, -0.0, 2.31, -2.32, -0.0, -0.0, -0.0, 0.0, 0.0, -0.0, -0.0, -0.0, -2.3, 2.3, -0.0, -0.0, 0.01, -0.01, 0.0, 0.0, 0.0, -0.0, 2.35, -2.35, -0.0, 0.0, -0.01, 0.01, 0.0, -0.0, -0.0, -0.0, 0.0, -0.0, -0.0, 0.0, 0.0, 0.0, -0.0, -0.0, 0.0, 0.0, -0.0, 0.0, -0.0, 0.0, -0.0, 0.1, -0.0, 0.0, 0.0, 0.0, -0.0, 0.0, 0.0, -0.0, -0.0, -0.0, 0.0, 0.0, -0.0, -0.0, 0.0, -0.0, 0.0, 0.0, 0.0, -0.1], "structure": {"cell_A": [[5.513, 0.0, 0.0], [0.0, 7.74, 0.0], [0.0, 0.0, 46.08]], "symbols": "O O La O Cr Cr O La O O O O La O Cr Cr O La O O O O La O Cr Cr O La O O O O La O Cr Cr O La O O O O La O Cr Cr O La O O O O La O Cr Cr O La O O O O La O Cr Cr O La O O Ir Ir Zr Ir Ir Ir Zr Ir Ir Ir Zr Ir Ir Ir Zr Ir Ir Ir Zr Ir Ir Ir Zr Ir Ir Ir Zr Ir Ir Ir Zr Ir Ir Ir Zr Ir Ir Ir Zr Ir", "substrate_atoms": 70, "positions_from_the_learned_potential_A": [[3.78, 0.08, 6.63], [3.78, 3.79, 6.63], [2.92, 5.81, 7.49], [0.41, 1.94, 7.47], [5.37, 3.8, 7.67], [5.37, 0.08, 7.67], [5.37, 5.8, 7.65], [2.81, 1.94, 7.7], [1.53, 7.53, 8.74], [1.53, 4.08, 8.75], [4.35, 0.26, 9.26], [4.34, 3.6, 9.26], [0.09, 5.8, 10.2], [2.4, 1.93, 10.35], [2.76, 3.86, 10.35], [2.76, 0.01, 10.35], [3.11, 5.8, 10.33], [0.0, 1.93, 10.54], [1.26, 7.45, 11.61], [1.26, 4.16, 11.61], [4.0, 0.29, 11.89], [4.0, 3.58, 11.89], [2.73, 5.8, 13.02], [0.38, 1.94, 13.08], [0.0, 3.87, 13.13], [0.0, 0.0, 13.13], [5.13, 5.8, 13.17], [2.78, 1.94, 13.24], [1.51, 7.45, 14.36], [1.51, 4.16, 14.36], [4.27, 0.29, 14.63], [4.27, 3.58, 14.63], [0.03, 5.8, 15.75], [2.37, 1.94, 15.82], [2.76, 3.87, 15.86], [2.76, 0.0, 15.86], [3.14, 5.8, 15.9], [5.49, 1.94, 15.97], [1.25, 7.45, 17.1], [1.25, 4.16, 17.1], [4.0, 0.29, 17.36], [4.0, 3.58, 17.36], [2.73, 5.8, 18.49], [0.38, 1.94, 18.55], [0.0, 3.87, 18.6], [0.0, 0.0, 18.6], [5.13, 5.8, 18.64], [2.78, 1.94, 18.71], [1.52, 7.48, 19.81], [1.53, 4.13, 19.81], [4.27, 0.26, 20.13], [4.27, 3.61, 20.13], [0.02, 5.81, 21.23], [2.44, 1.93, 21.34], [2.73, 3.87, 21.34], [2.73, 7.74, 21.34], [3.09, 5.81, 21.42], [5.49, 1.94, 21.48], [1.16, 7.54, 22.49], [1.16, 4.07, 22.49], [3.93, 0.22, 22.96], [3.93, 3.65, 22.96], [2.81, 5.81, 23.95], [0.24, 1.94, 23.98], [0.01, 3.9, 24.1], [0.01, 7.72, 24.1], [5.2, 5.81, 23.98], [2.76, 1.94, 24.17], [1.71, 7.62, 25.05], [1.72, 3.99, 25.05], [0.01, 1.94, 39.45], [2.82, 1.93, 39.45], [1.42, 0.0, 38.2], [4.17, 0.0, 38.2], [2.78, 1.94, 36.77], [0.04, 1.93, 36.77], [4.17, 0.0, 35.37], [1.41, 0.0, 35.37], [0.04, 1.94, 33.98], [2.79, 1.94, 33.98], [1.41, 0.0, 32.57], [4.17, 0.0, 32.57], [2.79, 1.93, 31.16], [0.04, 1.93, 31.16], [4.16, 0.01, 29.78], [1.41, 7.74, 29.77], [0.01, 1.93, 28.35], [2.8, 1.93, 28.26], [1.36, 7.72, 27.02], [4.19, 0.01, 26.95], [0.01, 5.81, 39.45], [2.82, 5.8, 39.45], [1.42, 3.87, 38.2], [4.17, 3.87, 38.2], [2.78, 5.81, 36.77], [0.04, 5.8, 36.77], [4.17, 3.87, 35.37], [1.41, 3.87, 35.37], [0.04, 5.81, 33.98], [2.79, 5.81, 33.98], [1.41, 3.87, 32.57], [4.17, 3.87, 32.57], [2.79, 5.81, 31.16], [0.04, 5.81, 31.16], [4.16, 3.86, 29.78], [1.41, 3.87, 29.77], [0.01, 5.8, 28.35], [2.82, 5.8, 28.28], [1.37, 3.89, 27.02], [4.19, 3.85, 26.95]], "relaxed_positions_A": [[3.78, 0.08, 6.63], [3.78, 3.79, 6.63], [2.92, 5.81, 7.49], [0.41, 1.94, 7.47], [5.37, 3.8, 7.67], [5.37, 0.08, 7.67], [5.37, 5.8, 7.65], [2.81, 1.94, 7.7], [1.53, 7.53, 8.74], [1.53, 4.08, 8.75], [4.35, 0.26, 9.26], [4.34, 3.6, 9.26], [0.09, 5.8, 10.2], [2.4, 1.93, 10.35], [2.76, 3.86, 10.35], [2.76, 0.01, 10.35], [3.11, 5.8, 10.33], [0.0, 1.93, 10.54], [1.26, 7.45, 11.61], [1.26, 4.16, 11.61], [4.0, 0.29, 11.89], [4.0, 3.58, 11.89], [2.73, 5.8, 13.02], [0.38, 1.94, 13.08], [0.0, 3.87, 13.13], [0.0, 0.0, 13.13], [5.13, 5.8, 13.17], [2.78, 1.94, 13.24], [1.51, 7.45, 14.36], [1.51, 4.16, 14.36], [4.27, 0.29, 14.63], [4.27, 3.58, 14.63], [0.03, 5.8, 15.75], [2.37, 1.94, 15.82], [2.76, 3.87, 15.86], [2.76, 0.0, 15.86], [3.14, 5.8, 15.9], [5.49, 1.94, 15.97], [1.25, 7.45, 17.1], [1.25, 4.16, 17.1], [4.0, 0.29, 17.36], [4.0, 3.58, 17.36], [2.73, 5.8, 18.49], [0.38, 1.94, 18.55], [0.0, 3.87, 18.6], [0.0, 0.0, 18.6], [5.13, 5.8, 18.64], [2.78, 1.94, 18.71], [1.54, 7.49, 19.8], [1.54, 4.12, 19.8], [4.28, 0.26, 20.12], [4.28, 3.61, 20.12], [0.0, 5.8, 21.21], [2.42, 1.94, 21.32], [2.74, 3.87, 21.33], [2.74, 7.74, 21.33], [3.07, 5.8, 21.37], [5.48, 1.93, 21.45], [1.14, 7.54, 22.46], [1.14, 4.07, 22.46], [3.92, 0.22, 22.92], [3.92, 3.65, 22.92], [2.8, 5.8, 23.89], [0.25, 1.93, 23.95], [0.02, 3.89, 24.06], [0.02, 7.72, 24.06], [5.2, 5.81, 23.95], [2.73, 1.93, 24.11], [1.71, 7.61, 25.03], [1.71, 4.0, 25.03], [0.02, 1.93, 39.47], [2.83, 1.93, 39.47], [1.42, -0.0, 38.22], [4.18, -0.0, 38.23], [2.79, 1.93, 36.8], [0.05, 1.93, 36.8], [4.18, -0.0, 35.4], [1.42, -0.0, 35.39], [0.04, 1.93, 34.0], [2.8, 1.93, 34.0], [1.42, -0.0, 32.59], [4.18, -0.0, 32.59], [2.79, 1.93, 31.18], [0.05, 1.93, 31.18], [4.17, 0.0, 29.84], [1.42, 7.74, 29.76], [0.01, 1.93, 28.34], [2.83, 1.93, 28.28], [1.37, 7.71, 27.01], [4.19, 0.0, 27.01], [0.02, 5.8, 39.47], [2.83, 5.8, 39.47], [1.42, 3.87, 38.22], [4.18, 3.87, 38.23], [2.79, 5.8, 36.8], [0.05, 5.8, 36.8], [4.18, 3.87, 35.4], [1.42, 3.87, 35.39], [0.04, 5.8, 34.0], [2.8, 5.8, 34.0], [1.42, 3.87, 32.59], [4.18, 3.87, 32.59], [2.8, 5.8, 31.18], [0.04, 5.8, 31.18], [4.17, 3.86, 29.84], [1.42, 3.87, 29.76], [0.0, 5.8, 28.36], [2.84, 5.8, 28.31], [1.37, 3.9, 27.01], [4.19, 3.86, 27.01]], "largest_force_eV_per_A": 0.076}, "notes_on_the_results": {"warnings": ["LaCrO₃'s bare levels, and so the dipole, are those of its partly filled plane, and may be far from a real surface's. So may the line-up, where the crystals hardly bond."]}, "run_times": ["structure search with the learned potential PET-MAD and D3 (110 atoms): 262 s on 16 vCPUs (AMD EPYC).", "r²SCAN+rVV10 potentials and edges of a bulk crystal in our DFT code (20 atoms): 41 s on 16 vCPUs (Intel Xeon).", "HSE06 band edges of a bulk crystal in our DFT code (20 atoms): 23 s on 16 vCPUs (AMD EPYC).", "r²SCAN+rVV10 relaxation of a slab in our DFT code, 7 runs (40 to 110 atoms): 73 to 1,612 s each on 16 vCPUs (AMD EPYC, Intel Xeon).", "r²SCAN+rVV10 single point of a slab in our DFT code, 3 runs (110 atoms): 412 to 747 s each on 60 vCPUs (Intel Xeon).", "r²SCAN+rVV10 single point of a slab in our DFT code, 4 runs (40 to 70 atoms): 42 to 249 s each on 16 vCPUs (AMD EPYC, Intel Xeon)."]}